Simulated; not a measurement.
{"what": "One Ar atom of 35 eV hits bare monoclinic HfO₂(-111), along the normal, as an ion from a plasma would", "aimed_at": "point 1 of an evenly scattered sequence", "series": "Other records change one of the energy, the projectile, the angle, the aim and the surface.", "method": "Born–Oppenheimer dynamics on r²SCAN forces from plane-wave PAW DFT in VASP, at a cutoff of 400 eV, with the PAW files O_GW_new, Hf_sv_GW and Ar_GW, the Γ point, Gaussian smearing of 0.08 eV and no dipole correction. Our script moved the atoms by velocity Verlet, with a varying time step. The slab was relaxed in r²SCAN, to forces of 0.03 eV/Å, and starts at rest, with no thermal or zero-point motion. The Ar arrives as a neutral atom with 35 eV far from the surface, and stands for an ion that has been neutralised on its way in. The atoms at the slab's back are on weak springs, with friction and a mass of at least 16 daltons, so that they take up the shock as a deep solid would. Atoms over 4.6 Å to the side of the first contact have a weaker friction, which takes up what would have spread sideways, unless the projectile has touched them or they're off their sites. Spin-polarised states are tried as atoms come loose. They're also tried every 70 steps while a bond is broken. If a trial's state is lower, and the atom or group that gains the moment is loose, that gets the difference back as motion, having been pulled back by too high a state. Otherwise the difference is lost. Whatever comes clear of the slab is taken out of the cell, and its energy is corrected for the rest of its way by calculating it and the slab apart. The run ends 60 fs after the last atom had 1 eV or was on its way out, or at a limit of time or steps. It goes on for up to 510 fs after the hardest collision while a halogen, or a projectile heavier than He, is driven in and most of the energy is potential, since it may then rebound. If a bond has changed, an atom other than H is over 2 Å from its place, or the slab has gained or lost an atom, it's then relaxed with its back held, which is a sudden quench.", "surface": "The slab was cut from the bulk crystal, with 3 trilayers, of which the lowest is held. Its back is bare and relaxed. For this impact it was thickened by 3.2 Å of its crystal. The cell is Hf₄₈O₉₆, over 131 Å², and 12.0 Å thick. Here only 27 atoms count as its back, and the rest are free.", "known_errors": "This is one trajectory, and no yield or mean. The first collision changes smoothly with the aim and the energy, but what leaves and what damage stays can change wholly with a shift of a few tenths of an Å, as a real surface's vibrations would bring. The surface is undamaged, where one under a plasma is soon disordered. The electrons stay in their ground state, so an ion's neutralisation energy and any heating of the electrons are left out. Along the part of its path that lies no more than 1 Å outside the slab, Lindhard and Scharff's formula puts the projectile's loss to them at 2.2 eV (6% of its energy), which is only a rough guide for so slow an atom, and ignores the slab's gap, which should lessen it. The usual cells' sizes and frictions were tested with the learned potential NEP89 and a ZBL repulsion, on 780 impacts of Ar at 25 to 75 eV on 13 surfaces, against cells of about 800 to 1,500 atoms, which for the amorphous ones were wider but no deeper. The projectile's fate was the same in 97%, and the energy that it kept differed by a mean 0.4% of the impact's. Where either cell lost an atom off its top, both lost as many in about 70%. The counts of broken bonds differed by 28% of their mean. This sort of impact hasn't been checked against measurements.", "depths": "Depths count down from the host's top, which is the highest atom of its own elements in the slab at rest, outside any loose molecule, and are negative above that. Bonds are judged by distance.", "first_atoms_near_the_line_of_flight_in_r²SCAN": [{"atom": "O", "depth_Å": 1.17, "off_the_line_by_Å": 0.8, "bonded_to": "3 Hf", "its_shortest_bond_Å": 2.07, "Bader_charge_e": -1.32}, {"atom": "Hf", "depth_Å": 1.18, "off_the_line_by_Å": 1.59, "bonded_to": "6 O", "its_shortest_bond_Å": 2.0, "Bader_charge_e": 2.62}, {"atom": "O", "depth_Å": 3.14, "off_the_line_by_Å": 1.78, "bonded_to": "3 Hf", "its_shortest_bond_Å": 2.0, "Bader_charge_e": -1.28}, {"atom": "O", "depth_Å": 5.07, "off_the_line_by_Å": 0.73, "bonded_to": "4 Hf", "its_shortest_bond_Å": 2.14, "Bader_charge_e": -1.36}], "outcome_in_r²SCAN": "The Ar is reflected, and keeps 2.55 eV (7.3% of its energy). Nothing else leaves within 371 fs. No bond is left broken or new.", "the_trajectory_in_r²SCAN": {"fs": 371, "steps": 153, "the_projectile's_greatest_depth_Å": 1.17, "its_closest_approaches_Å": {"Hf": 1.77, "O": 1.62}, "what_came_clear": [{"what": "Ar", "through": "the top", "clear_after_fs": 215, "kinetic_energy_far_away_eV": 2.55, "degrees_from_the_normal": 13, "turned_by_degrees": 167, "cost_of_the_rest_of_its_way_when_taken_out_eV": 0.02}], "greatest_kinetic_energy_of_one_of_the_slab's_atoms_eV": {"O": {"in_the_trajectory": 10.39, "from_a_head-on_collision_of_two_free_atoms": 28.59}, "Hf": {"in_the_trajectory": 4.24, "from_a_head-on_collision_of_two_free_atoms": 20.92}}, "where_the_energy_is_at_the_end_eV": {"the_motion_of_all_that_left": 2.55, "the_motion_of_all_that_stayed": 9.95, "potential_energy": 12.34, "taken_up_by_friction": 10.74, "lost_by_the_total's_error": -0.57}, "some_steps": {"columns": ["fs", "the projectile's depth, Å", "its kinetic energy, eV", "its nearest atom, Å", "the slab's kinetic energy, eV", "the potential energy, eV"], "rows": [[1.0, -2.92, 35.03, "O 3.72", 0.0, -0.03], [6.0, -2.27, 35.05, "O 3.23", 0.0, -0.05], [11.0, -1.62, 34.89, "O 2.81", 0.0, 0.11], [16.0, -0.97, 33.59, "O 2.29", 0.02, 1.39], [21.3, -0.33, 27.01, "O 1.77", 0.68, 7.31], [29.2, 0.39, 8.8, "O 1.74", 9.52, 16.72], [40.1, 0.83, 6.55, "Hf 2.15", 14.53, 13.92], [79.4, 1.05, 2.72, "O 2.13", 11.8, 20.36], [119.8, 0.04, 2.26, "Hf 2.59", 10.94, 20.87], [175.9, -1.83, 2.54, "O 3.18", 12.38, 17.41], [211.9, -3.06, 2.57, "O 3.68", 12.14, 16.23], [253.9, null, null, null, 13.54, 13.03], [337.8, null, null, null, 10.21, 13.16]]}}, "the_hardest_collision": {"about": "The step with the greatest force on the projectile, before anything had left. Its potential energy counts from the slab at rest and the projectile far away, and is a single point in each method on r²SCAN's structures.", "fs": 29.2, "depth_Å": 0.39, "nearest_atom": "O", "distance_Å": 1.74, "r²SCAN_force_eV_per_Å": 33.2, "the_projectile's_kinetic_energy_eV": 8.8, "potential_energy_eV": {"r²SCAN": 16.72, "r²SCAN+rVV10": 16.48, "PBEsol": 15.71, "RPBE": 17.55, "HSE06": 16.72}, "the_methods'_spread": "1.84 eV, which is 5% of the impact's energy"}, "tests": [{"test": "The whole impact again in r²SCAN, with time steps half as long", "outcome": "The Ar is reflected, and keeps 2.57 eV (7.3% of its energy). Nothing else leaves within 369 fs. No bond is left broken or new.", "the_projectile's_greatest_depth_Å": 1.17, "the_fastest_recoil_eV": 10.43}], "starting_structure": {"about": "36 atoms at and beneath the first contact, relaxed in r²SCAN. All places are in Cartesian Å, with x and y from the aim, and z from the host's top. The line of flight crosses x = y = 0 at z = 2.00.", "cell": [[11.87, 0.0, 0.0], [-4.945, 11.033, 0.0], [0.0, 0.0, 26.0]], "r²SCAN_gap_on_these_k-points_eV": 4.42, "atoms": ["O 0.83 2.14 0.00", "O 0.17 -5.21 0.00", "O -2.49 -2.45 -0.44", "O 3.78 1.22 -0.44", "O -1.83 4.90 -0.44", "O -1.90 1.15 -0.56", "O 3.71 -2.53 -0.56", "Hf -0.69 3.01 -0.90", "Hf -1.35 -4.34 -0.90", "Hf 4.92 -0.66 -0.90", "O -0.06 -2.66 -0.96", "O 0.60 4.69 -0.96", "O 0.72 -0.34 -1.17", "Hf -1.30 -0.92 -1.18", "Hf 1.92 1.33 -1.43", "Hf -4.34 -2.35 -1.43", "Hf 1.85 -2.13 -1.48", "Hf -3.76 1.55 -1.48", "O -3.33 -0.46 -1.97", "O 2.93 3.22 -1.97", "O 2.27 -4.14 -1.97", "O 3.08 -0.56 -2.18", "O -2.53 3.12 -2.18", "O 0.24 2.26 -2.50", "O -1.24 -1.28 -3.14", "O 1.46 -2.20 -3.54", "O -4.14 1.48 -3.54", "O 2.26 1.37 -3.76", "Hf -2.99 -0.39 -4.08", "O -1.72 1.22 -4.22", "Hf 2.77 -0.61 -4.30", "Hf 0.22 1.81 -4.49", "O -0.90 3.64 -4.62", "Hf -0.30 -2.14 -4.77", "O 0.70 -0.19 -5.07", "O -1.97 -1.20 -5.65"]}, "run_times": ["r²SCAN relaxation in VASP (144 atoms): 2,528 s on 32 vCPUs (Intel Xeon).", "single points of a free atom or molecule in VASP, in several spin states (r²SCAN) (1 atoms): 32 s on 16 vCPUs (AMD EPYC).", "a leg of a r²SCAN trajectory in VASP, 7 runs (145 atoms): 3,548 to 7,940 s each on 32 vCPUs (AMD EPYC, Intel Xeon).", "single points in VASP (r²SCAN, r²SCAN+rVV10, PBEsol, RPBE), 2 runs (144 to 145 atoms): 416 to 798 s each on 32 vCPUs (AMD EPYC, Intel Xeon).", "single points of a free atom or molecule in VASP, in several spin states (r²SCAN, r²SCAN+rVV10, PBEsol, RPBE) (1 atoms): 54 s on 16 vCPUs (AMD EPYC).", "r²SCAN relaxation in VASP, after an impact, 2 runs (144 atoms): 1,617 to 1,916 s each on 32 vCPUs (Intel Xeon).", "r²SCAN single point in VASP, with Bader's charges by critic2 (144 atoms): 340 s on 32 vCPUs (Intel Xeon).", "single points in VASP (r²SCAN, HSE06), 2 runs (144 to 145 atoms): 2,764 to 2,971 s each on 32 vCPUs (AMD EPYC, Intel Xeon).", "single points of a free atom or molecule in VASP, in several spin states (r²SCAN, HSE06) (1 atoms): 52 s on 16 vCPUs (AMD EPYC)."]}